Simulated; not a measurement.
{"reaction": "SiHCl3 + SnCl4 → SiCl4 + SnHCl3", "what": "Exchange of ligands in the gas: H on Si changes places with Cl on the Sn of SnCl4.", "about": "One reaction of two uncharged molecules in the gas. The first is a precursor for atomic layer or chemical vapour deposition, a fragment of one or the product of its earlier exchanges, and the other a co-reactant, etchant, by-product or radical that it may meet. Such reactions run where doses overlap, and are only analogues of those on a surface. The reaction was listed by rule, so the same pair may react faster in another way, and its molecules may never have been made. Each is taken as a monomer, though some, such as BH3 and many of Al's, dimerise. Formulas show which atoms are joined, and no multiple bonds.", "method": {"program": "PySCF 2.15.1, in Gaussian basis sets with density fitting. Elements beyond Kr have scalar-relativistic core potentials, and lighter ones no relativity.", "search": "The learned potential OrbMol-v2 searched each molecule's shapes, conformers and spins. It sought the path from random guesses with the bonds half made, and by drawing the free molecules together, and followed each saddle down on both sides. Isomers of one complex are taken to interconvert freely.", "structures": "The lowest few forms of each molecule and the lowest path's saddles were relaxed in ωB97X-D3(BJ), in def2-TZVP with def2-SVP on C and H. So were that path's intermediates, and the reactants' complex and the deepest one where the potential binds them by over 34 kJ/mol, in one whole spin. That functional also gave the harmonic vibrations (by finite differences), the dipoles, the Mayer bond orders and the Hirshfeld charges, whose free atoms are spherical, spin-restricted Hartree–Fock ones.", "energies": "Single points on those structures in def2-TZVPD, with no counterpoise correction. ωB97M-V is the main method, and each molecule has the spin that is lowest in it. Open shells are unrestricted, and so is a singlet saddle, pair's complex or molecule with a partly filled d shell, where ωB97X-D3(BJ) finds that lower. Those states were tested for stability only in that functional, from which the others start. The d⁰ molecules of Cr, Ru and Os were tested too, unless a doubt says otherwise, but are taken as open shells only where all four functionals prefer that by 8 kJ/mol or more, since exact exchange favours it. Other singlet molecules are restricted and untested. r²SCAN has no exact exchange, and usually puts barriers too low. Spin–orbit coupling is left out, but for the levels of free O, OH and halogen atoms, which are from separate first-order PBE0 runs in our DFT code.", "CCSD(T)": "On restricted Hartree–Fock orbitals with a frozen core, in def2-TZVPP, plus MP2's change on going to def2-QZVPP. It isn't extrapolated to a complete basis. Transition metals' outer s and p shells, and the d shells of Ga to Br and In to I, are correlated in these valence bases with no counterpoise correction, which overbinds their saddles and complexes (by up to 26 kJ/mol, or 39%, in a few tests in MP2).", "thermal_terms": "Ideal gases at 1 bar, of rigid rotors with unscaled harmonic vibrations, each in one conformer. The entropy of modes under about 100 cm⁻¹ is damped by Grimme's formula. All the methods share these terms.", "rates": "Transition-state theory from the free reactants over each saddle, with Eckart's tunnelling. That is in series with their meeting, as hard spheres 5 Å across, and with the products' parting, by detailed balance with such a meeting (or for a single product, with its falling apart at kT/h). They're forward rates, in the limit of high pressure, with any complex in a steady state. An error of 10 kJ/mol changes one eightfold at 300 °C. The shared entropies' error can be tenfold too, and isn't in the spread."}, "known_errors": ["Against measurements on small molecules, ωB97M-V missed three of our five marks. Its reaction enthalpies are off by 7 kJ/mol on average (8%) in 27 cases with no transition metal, which passed, and by 20 (24%) in 14 with one, which missed. Its 16 rates of abstraction are off threefold on average, which passed. Its 12 other rates are off twentyfold, and their changes between like cases by 106%, which missed. The worst are its only two of transition metals: Ti(NMe2)4 with NH3 is ten million times too slow, for no known reason, and Fe(CO)4 with H2, which changes spin, 20,000 times too fast. Its 20 activation energies are off by 7 kJ/mol (42%), which missed. In that order CCSD(T), which lacks that Ti case, is off by 6%, 16%, elevenfold, eightfold and 21%. Four more cases have no calculated rate. Nearly all the rates are of silanes and germanes, and none is of Mo, W, Ru, Rh or Ir, nor of an exchange between centres, a silylation, an addition to an oxo or a transfer of O.", "In 47 random cases with a rate, most of them small, a separate search from other random starts gave one over ten times higher in 1 (2%), by 300,000 times, and over ten times lower in 2.", "DFT refines only the potential's lowest saddle for a stage, unless that fails. "], "molecules": {"SiHCl3": {"spin": "singlet", "reacting_bonds": ["Si–H 1.47 Å, order 0.94"], "charges_e": ["Si +0.35"], "dipole_D": 0.83, "symmetry_number": 3}, "SnCl4": {"spin": "singlet", "reacting_bonds": ["Sn–Cl 2.28 Å, order 1.04"], "charges_e": ["Sn +0.56"], "dipole_D": 0.02, "symmetry_number": 12}, "SiCl4": {"spin": "singlet", "reacting_bonds": ["Si–Cl 2.02 Å, order 1.25"], "charges_e": ["Si +0.34"], "dipole_D": 0.01, "symmetry_number": 12}, "SnHCl3": {"spin": "singlet", "reacting_bonds": ["Sn–H 1.69 Å, order 0.91"], "charges_e": ["Sn +0.55"], "dipole_D": 2.09, "symmetry_number": 3}}, "reaction_enthalpy_at_298_K_kJ_mol": {"ωB97M-V": -20.5, "PW6B95-D3(BJ)": -17.0, "PBE0-D3(BJ)": -18.5, "r²SCAN-D4": -18.3, "CCSD(T)": -13.8, "range": "6.7 kJ/mol, 38% of their mean size", "signs": "agree"}, "of_which_zero_point_kJ_mol": -2.9, "reaction_entropy_at_298_K_J_mol_K": -2.6, "ωB97M-V_reaction_free_energy_at_1_bar_kJ_mol": {"100 °C": -19.8, "200 °C": -19.9, "300 °C": -20.2, "400 °C": -20.5}, "paths": [{"whole_spin": "singlet", "tries": 192, "path": "The lowest found. A lower one may exist.", "stages": [{"saddle_between": "the reactants' complex and the products' complex, by descents in DFT", "imaginary_mode_cm-1": "102i", "enthalpy_over_the_free_reactants_at_298_K_kJ_mol": {"ωB97M-V": 147.5, "PW6B95-D3(BJ)": 137.0, "PBE0-D3(BJ)": 131.9, "r²SCAN-D4": 133.4, "CCSD(T)": 151.3, "range": "19.4 kJ/mol, 14% of their mean size", "signs": "agree"}, "of_which_zero_point_kJ_mol": 2.0, "entropy_at_298_K_J_mol_K": -168.4, "parting": ["Si–H 1.58 Å, order 0.58", "Sn–Cl 2.43 Å, order 0.65"], "forming": ["Si–Cl 2.35 Å, order 0.64", "Sn–H 1.95 Å, order 0.37"], "other_bonds_between_the_two": ["Si–Sn 3.19 Å, order 0.14"], "charge_on_the_first_reactants_atoms_e": -0.1, "structure_Å": "Cl 0.00 0.00 0.00; Si 0.70 -0.60 1.82; H 2.16 -0.40 1.25; Cl -1.04 -0.47 2.93; Cl 1.18 -2.55 2.15; Sn 3.57 0.79 1.88; Cl 4.76 -1.12 2.21; Cl 3.45 1.71 -0.20; Cl 1.58 1.04 3.26; Cl 4.75 2.36 3.07"}]}], "rates": {"°C": [100, 200, 300, 400], "log10_rate_constant_cm3_per_molecule_and_s": {"ωB97M-V": [-36.0, -31.6, -28.7, -26.6], "PW6B95-D3(BJ)": [-34.5, -30.4, -27.7, -25.8], "PBE0-D3(BJ)": [-33.8, -29.8, -27.3, -25.4], "r²SCAN-D4": [-34.0, -30.0, -27.4, -25.5], "CCSD(T)": [-36.5, -32.0, -29.0, -26.9], "range": [2.7, 2.2, 1.7, 1.5]}, "ωB97M-V_log10_chance_per_collision": [-26.4, -22.0, -19.1, -17.1], "ωB97M-V_limited_at_300_°C_by": "a saddle", "ωB97M-V_tunnelling_factor_at_the_highest_saddle": [1.0, 1.0, 1.0, 1.0]}, "run_times": ["search over shapes, conformers and spins, with the learned potential OrbMol-v2, 4 runs (5 atoms): 10 to 18 s each on 4 vCPUs (AMD EPYC, Intel Xeon).", "ωB97X-D3(BJ) relaxations and vibrations, and single points in four functionals, in PySCF, 4 runs (5 atoms): 83 to 148 s each on 8 vCPUs (AMD EPYC, Intel Xeon).", "search for a reaction's path, with the learned potential OrbMol-v2, 2 runs (10 atoms): 194 to 320 s each on 16 vCPUs (AMD EPYC).", "ωB97X-D3(BJ) saddle search and vibrations, and single points in four functionals, in PySCF (10 atoms): 2,414 s on 16 vCPUs (AMD EPYC).", "CCSD(T) in a triple-zeta basis, and MP2 in that and a quadruple-zeta one, in PySCF (10 atoms): 4,845 s on 32 vCPUs (AMD EPYC).", "CCSD(T) in a triple-zeta basis, and MP2 in that and a quadruple-zeta one, in PySCF (5 atoms): 143 s on 4 vCPUs (AMD EPYC).", "CCSD(T) in a triple-zeta basis, and MP2 in that and a quadruple-zeta one, in PySCF, 3 runs (5 atoms): 93 to 290 s each on 8 vCPUs (AMD EPYC)."]}